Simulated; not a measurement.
{"formula": "K5CoPoO2", "space_group": "P4/mmm", "property": "Bader charges", "method": {"name": "r²SCAN+rVV10, with Bader's analysis of the density", "program": "our DFT code", "known_error": "In our tests on over 100 crystals, our DFT code's and VASP's mean charges of an element differed by 0.01 e in the median, and by about 0.3 e at most, in perchlorates, where our DFT code's match a calculation with all the electrons."}, "notes": ["A Bader charge is not an oxidation state: in a salt it's usually smaller, and in an alloy it also counts how the atoms share the space.", "Our own script averages the atoms' charges, and gives any maximum of the density on a bond between two like atoms of a non-metal or metalloid to those atoms.", "The values leave out spin–orbit coupling.", "The remaining notes are on the crystal's structure and ground state.", "Nearly all the compounds of Po from which the hull is built are copies of like elements' compounds, so a missing competing phase is likelier than usual.", "Without a U, the gap in r²SCAN+rVV10 of a compound with moments on an open d shell can be several times too narrow.", "r²SCAN+rVV10 can choose the wrong magnetic order, or give one to a crystal that really has none."], "values": {"mean_charges_e": {"K": 0.77, "Co": 0.27, "Po": -1.48, "O": -1.32}, "mean_basin_volumes_Å3": {"K": 23.3, "Co": 34.0, "Po": 66.5, "O": 18.1}}, "structure": {"cell": {"a": 5.404, "c": 8.866}, "sites": [["K", "1a", 0, 0, 0], ["K", "4i", 0, 0.5, 0.2773], ["Co", "1b", 0, 0, 0.5], ["Po", "1c", 0.5, 0.5, 0], ["O", "2g", 0, 0, 0.3043]], "relaxed_in": "r²SCAN+rVV10", "starting_structure": "a guess, made by putting other elements into another crystal's structure, with its cell estimated from like compounds, by learned potentials and a fit to DFT's volumes"}, "ground_state": {"method": "r²SCAN+rVV10", "program": "our DFT code", "energy_above_hull_meV_per_atom": 0, "magnetic_order": "antiferromagnetic"}, "notes_on_the_results": {"notes": ["The basins leave out 2% of the cell, where the density is under 0.001 electrons per bohr³."]}, "run_times": {"this_property": ["Our DFT code, r²SCAN+rVV10 single point with Bader charges (18 atoms, 96 k-points, spin-polarised): 28 s on 16 vCPUs (Intel Xeon)."]}}